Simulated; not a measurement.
{"formula": "Sr2Bi2O7", "space_group": "Imma", "property": "surface energy and band edges", "of": {"face": "(0 1 1)", "terminations": ["half a plane of O, with O at 0.31 Å beneath it as cut", "half a plane of O, with O at 1.40 Å beneath it as cut"]}, "method": {"name": "r²SCAN on a slab", "program": "dft"}, "notes": ["The cut leaves half of one plane on each side, and a face that ends in a whole plane can have very different values.", "The cut breaks 13.4 Sr–O (2.40 to 2.94 Å) and 5.7 Bi–O (2.05 to 2.14 Å) bonds per nm², for the two new faces together.", "The slab's two sides differ, so its energy and stress are their means, and any pair of numbers is in the order of the terminations.", "The slab is bare and stoichiometric. A learned potential (PET-OMat) chose its cut.", "The values leave out spin–orbit coupling."], "caution": "Some of these results are doubtful; see the notes after them.", "structure": {"cell": {"a": 7.814, "b": 10.811, "c": 7.892}, "sites": [["Sr", "4a", 0, 0, 0], ["Sr", "4c", 0.25, 0.25, 0.25], ["Bi", "4b", 0, 0, 0.5], ["Bi", "4d", 0.25, 0.25, 0.75], ["O", "4e", 0, 0.25, 0.8526], ["O", "8h", 0, 0.0949, 0.2747], ["O", "16j", 0.2115, 0.1185, 0.5599]], "relaxed_in": "r²SCAN", "starting_structure": "a guess, made by putting other elements into another crystal's structure, and relaxing or resizing it with learned potentials", "slab": {"atoms": 132, "thickness_A": 19.1, "surface_cell": {"a": 7.75, "b": 13.5, "gamma": 90.5}}}, "values": {"mean_surface_energy_J_per_m2": null, "ionisation_energy_eV": null, "electron_affinity_eV": null}, "ground_state": {"method": "r²SCAN", "program": "dft", "energy_above_hull_meV_per_atom": 0, "magnetic_order": "none"}, "notes_on_the_results": {"notes": ["As cut, the slab has an electric field inside, from a polar cut or from charge that passes between its sides, and it wasn't relaxed. Another termination of this face needn't have one. Such a field tilts a slab's levels, and makes its energy depend on its thickness. So its figures are unreliable, and none is given as a value.", "The remaining notes are on the crystal's structure and ground state.", "At its size, the gap in r²SCAN is typically 20 to 40% too narrow, by our tests, and can be under half the real one."], "on_the_method": {"known_error": "None applies, since it gives no value."}}, "run_times": {"this_property": ["The learned potential PET-OMat, first guess at the structure, which DFT may not use (22 atoms): 14 s on 4 vCPUs (AMD EPYC).", "The learned potential PET-OMat, screening and relaxations of candidate slabs, 5 runs (at most 128 atoms): from 2.1 min (1 face) to 8.6 min (12 faces) on 16 vCPUs, summing to 19 min.", "r²SCAN single point, 27 runs: from 28 s (44 atoms, 56 k-points) to 13 min (132 atoms, 35 k-points, cell with vacuum) on 16 vCPUs (AMD EPYC), summing to 85 min.", "r²SCAN single point, 4 runs (22 atoms): from 28 s (96 k-points) to 52 s (112 k-points) on 4 vCPUs (AMD EPYC), summing to 2.4 min.", "r²SCAN relaxation in a fixed cell, 3 runs (cell with vacuum): from 79 s (66 atoms, 9 k-points, 8 steps) to 5.9 min (110 atoms, 20 k-points, 6 steps) on 16 vCPUs (AMD EPYC), summing to 9.7 min.", "r²SCAN single point with band energies (110 atoms, 35 k-points, bands at 14 k-points, cell with vacuum): 9.9 min on 16 vCPUs (AMD EPYC).", "r²SCAN single point with band energies, 2 runs (22 atoms, bands at 1 k-point): 16 s (48 k-points) and 18 s (4×4×4 k-mesh) on 4 vCPUs (AMD EPYC).", "HSE06 single point with band energies (22 atoms, 48 k-points, bands at 3 k-points): 45 s on 16 vCPUs (AMD EPYC).", "HSE06 single point (66 atoms, 6 k-points, cell with vacuum): 2.6 h on 16 vCPUs (AMD EPYC).", "Together these used 75 vCPU-hours.", "These runs were for 8 cuts of its faces together."]}}